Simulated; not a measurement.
{"formula": "Ba3Pb(BO3)3", "space_group": "R-3", "property": "Bader charges", "method": {"name": "r²SCAN, with Bader's analysis of the density", "program": "our DFT code", "known_error": "In our tests on over 100 crystals, our DFT code's and VASP's mean charges of an element differed by 0.01 e in the median, and by about 0.3 e at most, in perchlorates, where our DFT code's match a calculation with all the electrons."}, "notes": ["Sites are numbered by element in the order of the structure's list, and are given only where an element's atoms differ by 0.05 e or more.", "A Bader charge is not an oxidation state: in a salt it's usually smaller, and in an alloy it also counts how the atoms share the space.", "Our own script averages the atoms' charges, and gives any maximum of the density on a bond between two like atoms of a non-metal or metalloid to those atoms.", "The values leave out spin–orbit coupling.", "The remaining notes are on the crystal's structure and ground state.", "The gap in r²SCAN is typically 20 to 30% too narrow, by our tests."], "structure": {"cell": {"a": 13.024, "c": 9.63}, "sites": [["Ba", "18f", 0.033, 0.4651, 0.3049], ["Pb", "3a", 0, 0, 0], ["Pb", "3b", 0, 0, 0.5], ["B", "18f", 0.057, 0.1918, 0.2461], ["O", "18f", 0.009, 0.2559, 0.1931], ["O", "18f", 0.0361, 0.1614, 0.3885], ["O", "18f", 0.0348, 0.8702, 0.1717]], "relaxed_in": "r²SCAN", "starting_structure": "a guess, made by putting other elements into another crystal's structure, and relaxing or resizing it with learned potentials"}, "values": {"mean_charges_e": {"Ba": 1.63, "Pb": 1.79, "B": 2.39, "O": -1.54}, "charges_of_unlike_sites_e": {"Pb1": 1.45, "Pb2": 2.14, "O1": -1.59, "O2": -1.46, "O3": -1.57}, "mean_basin_volumes_Å3": {"Ba": 23.9, "Pb": 18.0, "B": 1.6, "O": 15.7}}, "ground_state": {"method": "r²SCAN", "program": "our DFT code", "energy_above_hull_meV_per_atom": 2, "magnetic_order": "none"}, "run_times": {"this_property": ["Our DFT code, r²SCAN single point with Bader charges (32 atoms, 100 k-points): 29 s on 16 vCPUs (Intel Xeon)."]}}